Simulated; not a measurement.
{"formula": "Mg13Mn", "space_group": "C2/m", "property": "magnetic ground state among collinear orders", "method": {"name": "r²SCAN", "program": "dft", "known_error": "On metals of V to Ni other than oxides and halides in our tests, it told rightly whether a magnet has a net moment or is an antiferromagnet in 82 of 96, made strong magnets' net moments 14% too large on average, and gave moments to 13 of 22 that have no magnetic order. Its competing phases and elements may have used any of our builds. Put on one zero, their energies agreed within 0.13 meV per atom in nine of ten, but about one magnetic run in fifty ended in another state."}, "notes": ["The moments are spins alone, and a site's is that within a sphere whose radius is about 0.4 of its atom's shortest bond.", "A label such as Mg2 counts that element's sites, in the structure's order.", "Plain r²SCAN's moments in the antiferromagnetic metals that we tested were about right where the measured ones are large, but 1 to 2 μB too high where those are about 2 μB or less. Plain r²SCAN also gives moments, small or large, to many metals that have no magnetic order."], "caution": "Some of these results are doubtful; see the notes after them.", "values": {"magnetic_order": "antiferromagnetic", "kind_of_order_is_decided_in_this_method": true, "net_moment_μB_per_formula_unit": 0.0, "site_moments_μB": {"Mg2": [0.04, -0.04], "Mg4": [0.03, -0.03], "Mn": [3.93, -3.93]}, "list_of_orders": [{"order": "the ground state's order (spins opposed in all of the Mn–Mn pairs at 5.77 Å and none at 7.66 Å)", "energy_meV_per_magnetic_atom": -38}, {"order": "spins opposed in all of the Mn–Mn pairs at 5.77 Å and half at 7.66 Å", "energy_meV_per_magnetic_atom": -17.2}, {"order": "spins opposed in all of the Mn–Mn pairs at 5.77 Å and all at 7.66 Å", "energy_meV_per_magnetic_atom": -17.1}, {"order": "parallel spins", "energy_meV_per_magnetic_atom": 0}]}, "structure": {"cell": {"a": 12.634, "b": 8.781, "c": 5.722, "beta": 101.84}, "sites": [["Mg", "2a", 0, 0, 0], ["Mg", "4i", 0.2168, 0, 0.367], ["Mg", "4i", 0.3894, 0, 0.0925], ["Mg", "8j", 0.0796, 0.2964, 0.3166], ["Mg", "8j", 0.1734, 0.1729, 0.81], ["Mn", "2c", 0, 0, 0.5]], "relaxed_in": "r²SCAN", "starting_structure": "a guess, made by putting other elements into another crystal's structure, and relaxing or resizing it with learned potentials"}, "ground_state": {"method": "r²SCAN", "program": "dft", "energy_above_hull_meV_per_atom": 35}, "notes_on_the_results": {"notes": ["By their coarse meshes of k-points, the list's energies can be several meV off.", "Spins are opposed in all of the Mn–Mn pairs at 5.72 Å and in none at 7.69 Å. The spins form alternating (001) layers, 5.6 Å apart.", "This is the lowest state found from six collinear starts. The list's distances and energies, per Mn, are from rougher runs with fewer k-points, on the structure relaxed from parallel spins. With the two compared states relaxed and with the full k-points, this state lies 44 meV per Mn below parallel spins. The list leaves out further states, from +13.3 up."]}}